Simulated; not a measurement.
{"formula": "HfP2S8", "space_group": "P-4n2", "property": "effective masses", "method": {"name": "r²SCAN+rVV10 without spin–orbit coupling or phonons, as the bare bands' conductivity masses, averaged over each edge's carriers at 300 K", "program": "The DFT code and BoltzTraP2 26.3.1", "known_error": "In our tests against HSE06 with spin–orbit coupling, r²SCAN's mean masses were 8% off for the electrons of 12 semiconductors and 13% off for the holes of nine, which were mostly too light."}, "notes": ["A carrier's mass is the harmonic mean over directions.", "The distance to the next band is the least at one k-point, among the states within 0.1 eV of the edge.", "Spin–orbit coupling splits a degenerate valence top, and can make the holes' density-of-states mass lighter.", "Values are capped at 50 mₑ. A heavier mass is only rough, and the interpolation's noise can make it far too light.", "The remaining notes are on the crystal's structure and ground state.", "The gap in r²SCAN+rVV10 is typically 20 to 30% too narrow, by our tests."], "structure": {"cell": {"a": 12.376, "c": 7.199}, "sites": [["Hf", "4f", 0.095, 0.405, 0.25], ["P", "8i", 0.0745, 0.1688, 0.0764], ["S", "8i", 0.0057, 0.7822, 0.3002], ["S", "8i", 0.0198, 0.8564, 0.8363], ["S", "8i", 0.0577, 0.5606, 0.4887], ["S", "8i", 0.1848, 0.2774, -0.0021]], "relaxed_in": "r²SCAN+rVV10", "starting_structure": "a guess, made by putting other elements into another crystal's structure, and relaxing or resizing it with learned potentials"}, "values": {"electron_mass_mₑ": 2.3, "electron_masses_by_direction_mₑ": {"in the ab plane": 8.2, "along c": 0.96}, "electron_density_of_states_mass_mₑ": 4.4, "effective_density_of_conduction_states_at_300_K_per_cm3": 2.3e+20, "conduction_bottom_at": "Γ", "distance_to_the_next_conduction_band_eV": 0.0, "hole_mass_mₑ": 1.9, "hole_masses_by_direction_mₑ": {"in the ab plane": "over 50", "along c": 0.63}, "hole_density_of_states_mass_mₑ": 6.6, "effective_density_of_valence_states_at_300_K_per_cm3": 4.3e+20, "valence_top_at": "Γ", "distance_to_the_next_valence_band_eV": 0.0}, "ground_state": {"method": "r²SCAN+rVV10", "program": "dft", "energy_above_hull_meV_per_atom": 3, "magnetic_order": "none"}, "notes_on_the_results": {"notes": ["Holes, whose edge lies at Γ: 510 mₑ in the ab plane and 0.63 along c, with a harmonic mean of 1.88. Their density-of-states mass, with all bands and valleys, is 6.62 mₑ. Two bands meet at the edge, to within 5 meV."]}, "run_times": {"this_property": ["r²SCAN+rVV10 single point with band energies, 7 runs (44 atoms, 8 k-points): from 13 s (bands at 2 k-points) to 4.1 min (bands at 320 k-points) on 16 vCPUs (AMD EPYC), summing to 11 min.", "BoltzTraP2, band interpolation and Boltzmann transport (44 atoms, 8 bands, 157 irreducible k-points): 3 s on 4 vCPUs (Intel Xeon).", "Together these used 3.1 vCPU-hours."]}}